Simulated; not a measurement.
{"kind": "a ferroelectric domain wall in a random alloy", "material": "Al₀.₅₇₄Y₀.₂₁₃B₀.₂₁₃N", "phase": "wurtzite (P6₃mc), whose non-polar parent has flat hexagonal layers. That phase is assumed, and needn't be the stable one, nor switch in practice", "condition": "on its own relaxed lattice", "wall": "180° wall on (10-10), the zigzag inversion boundary IDB*", "method": "Plane-wave PAW DFT at 0 K, with no applied field and no zero-point energy, in the DFT code, whose builds are named with the runs below. The main method is r²SCAN+rVV10, on whose forces the structures were relaxed. The periodic cell has 216 sites and two walls, and is 25 Å long. The learned potential PET-MAD proposed some starts and steps.", "no_result": "On relaxing in r²SCAN+rVV10, even a single domain didn't stay polar throughout. In its two polarities, 4 and 2 of its 54 rows went nearly halfway to reversing, or further.", "run_times": ["r²SCAN+rVV10 relaxation of the unit cell, with starts or steps proposed by the learned potential PET-MAD, and its Berry phases (4 atoms): 26 s on 8 vCPUs (AMD EPYC).", "r²SCAN+rVV10 relaxations and elastic bands of a clean wall in the DFT code, with starts or steps proposed by the learned potential PET-MAD (36 atoms): 259 s on 8 vCPUs (AMD EPYC).", "r²SCAN+rVV10 single points, with a search for lower electronic states (36 atoms): 39 s on 8 vCPUs (AMD EPYC).", "r²SCAN+rVV10 relaxations of the alloy's two single domains, in the DFT code, with starts or steps proposed by the learned potential PET-MAD (216 atoms): 946 s on 16 vCPUs (AMD EPYC)."]}